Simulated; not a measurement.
{"material": "Pm-3m AuZn(100) on I-43d Sc₄C₃(100)", "family": "metals on semiconductors and insulators", "design": {"substrate": "Sc4C3", "film": "AuZn", "fit": 1}, "method": "One abrupt interface between two stoichiometric slabs in vacuum, at 0 K, with the film strained to the substrate. Indices are on the axes of each space group's standard setting. Each crystal was relaxed beforehand in r²SCAN+rVV10 in VASP. The learned potential PET-MAD ranked its faces and endings, and with D3 chose the arrangement, and but for magnetic metals and some other magnets set the film's thinning and inner displacements and each slab's far face, which DFT holds as they are. r²SCAN+rVV10 in our DFT code (PAW, 480 eV, dipole correction) relaxed up to 6 Å on each side of the interface, and the same atoms of each slab alone, for up to three pairs of endings. The values are those of the pair with the highest work of separation less the cost of its two cuts, which is the potential's less what the bare slabs gain in DFT. That pair's bare substrate is then looked up in a table, made once beforehand, of the slabs that this library's calculations relaxed for the same cut of that face. The lowest in the same cell and on the same k-mesh is taken, unless one on another mesh, or in a smaller cell that tiles this one, is clearly lower. Any with more paired anions is passed over. The table's slab is run as it stands, in this cell and on this k-mesh, and here it's 0.25 J/m² lower than the search's own. So the work of separation, the substrate's bare levels and the dipole are that slab's. The bare film is the search's own, and may not be its lowest. The field that carries the joined cell's band edges to the interface is still fitted with the search's own slab. Band edges are those of the unstrained bulk crystals in HSE06, plus any spin–orbit shift, lined up by the atoms' potentials in each slab's middle, and followed to the interface along any field there.", "check_against_measurements": {"summary": "The barriers were compared with published measurements on 249 pairs, whatever face was measured and with a pair's two barriers related by its measured gap, and were 0.45 eV off for electrons and 0.53 for holes (root mean square), with the largest misses on wide gaps. Their differences between two substrates under one metal beat predicting none, though for electrons only narrowly without the gaps of over 5 eV, but those between two metals on one substrate didn't: they were 0.44 eV off against 0.38, though 70% of those measured at 0.2 eV or more had the right sign. The works were compared with those of 62 pairs, mostly from liquid drops on ceramics or glass and then raised by 28% (the median by which the solid metals' calculated surface energies exceed their liquids' measured surface tensions), and were 0.76 J/m² too high on average, most of all on nitrides, SiC and diamond, and their differences were worse than predicting none (1.04 against 0.54 J/m²). The dipole is unchecked. Where two metals' barriers were calculated to differ by 0.65 eV or more, the measured difference was typically a third of that, so a ranking of metals is the calculation's, and may not hold in real contacts. The 25 electron barriers that were calculated at 0.6 eV or less, with 1.5 eV or more for holes, were 0.5 eV too low on average. About a fifth of the library was added after this comparison: most of its magnets, ordered alloys and semimetals, every crystal of over 24 atoms, and those with Pr, Nd or a noble gas. Eleven electron barriers with those metals, seven of them Cr's, were then 0.77 eV off, or 0.43 without Cr on BN, which was 2.2 eV too low. Three more were stopped unfinished.", "properties": {"electron barrier": {"bar": "missed, with an error in a change of substrate of 0.63 eV, against a bar of 0.40 and 1.31 for predicting no change", "least_change_taken_as_resolved": "0.65 eV"}, "hole barrier": {"bar": "missed, with an error in a change of substrate of 0.80 eV, against a bar of 0.40 and 1.71 for predicting no change", "least_change_taken_as_resolved": "0.8 eV"}}, "failed": {"a barrier's change between two metals on one substrate": "an error of 0.44 eV, against a bar of 0.40 and 0.38 for predicting no change", "work of separation": "an error in a change of 1.04 J/m², against a bar of 0.45 and 0.54 for predicting no change"}}, "known_limit": "Against measurements of liquid metals on crystals with a gap, this method's works of separation did worse than predicting no change. They are those of ideal, clean faces, and can be many times the measured ones, above all on diamond, SiC and nitrides.", "warnings": ["Nothing tests how far the two crystals would react in time, or whether this interface could be grown. Other faces, endings or oxygen contents can give very different values."], "caution": "Some of these results are doubtful; see the notes after them.", "substrate": {"formula": "Sc4C3", "space_group": "I-43d", "lattice_lengths_A": [7.194, 7.194, 7.194], "face": "(100)", "cells_in_the_ending": 1, "outer_planes_before_relaxing": "C, Sc₂ at 0.4 Å, C at 0.9 Å, Sc₂ at 1.4 Å (the cut goes through a plane of C₂, and leaves it partly filled, with C)", "on_the_relaxed_bare_face": "each element's outermost atom lies at a depth of 0.0 Å for Sc and 0.9 Å for C", "hse06_gap_eV": 0.97, "r2scan_rvv10_gap_without_spin_orbit_coupling_eV": 0.53, "spin_orbit_coupling_included": false, "bare_ionisation_energy_eV": 3.13, "bare_electron_affinity_eV": 2.16}, "film": {"formula": "AuZn", "space_group": "Pm-3m", "lattice_lengths_A": [3.14, 3.14, 3.14], "face": "(100)", "cells_in_the_ending": 1, "outer_planes_before_relaxing": "Zn, Au at 1.6 Å", "on_the_relaxed_bare_face": "each element's outermost atom lies at a depth of 0.0 Å for Zn and 0.6 Å for Au", "note": "The lattice lengths are the unstrained crystal's, and the bare levels the strained film's.", "bare_work_function_eV": null}, "fit": "5 cells of AuZn(100) on 1 of Sc₄C₃(100), with [02-1] along [001], in 51.8 Å² and 131 atoms; the film is strained by +2.5% and +2.5% in the plane and −4.3% along its normal", "values": {"electron_barrier_eV": 0.6, "hole_barrier_eV": 0.37, "work_of_separation_J_per_m2": null, "shortest_distance_across_A": 2.1, "interface_dipole_eV": null}, "standard_errors": {}, "definitions": {"electron_barrier_eV": "The substrate's conduction edge less the Fermi level.", "hole_barrier_eV": "The Fermi level less the substrate's valence edge.", "work_of_separation_J_per_m2": "The energy to part the interface into two relaxed slabs, with the film still strained.", "shortest_distance_across_A": "The shortest distance between an atom of the substrate and one of the film.", "interface_dipole_eV": "How far joining raises the film's levels against the substrate's, from where a common vacuum level puts them."}, "search": ["Sc₄C₃ ends, before relaxing and in one cell of its face, in C, Sc₂ at 0.4 Å, C at 0.9 Å, Sc₂ at 1.4 Å (the cut goes through a plane of C₂, and leaves it partly filled, with C)", "AuZn ends, before relaxing and in one cell of its face, in Zn, Au at 1.6 Å"], "other_endings": ["with AuZn ending in Au, Zn at 1.6 Å, the search's own cells rank 0.23 J/m² behind in the same DFT, and that pair was taken no further"], "bonding": "shortest distance across 2.10 Å (Zn–C, the film's atom first); contacts within 1.17 times their covalent radii and 0.7 Å of both atoms' shortest: Zn–C 11.6 per nm² at 2.10–2.28 Å, Zn–Sc 7.7 per nm² at 2.65–2.82 Å, Au–Sc 13.5 per nm² at 2.80–3.32 Å", "structure": {"cell_A": [[7.194, 0.0, 0.0], [0.0, 7.194, 0.0], [0.0, 0.0, 48.0]], "symbols": "C Sc Sc C Sc Sc C C Sc Sc C Sc Sc C C Sc Sc C Sc Sc C C Sc Sc C Sc Sc C C Sc Sc C Sc Sc C C Sc Sc C Sc Sc C C Sc Sc C Sc Sc C C Sc Sc C Sc Sc C C Sc Sc C Sc Sc C C Sc Sc C Sc Sc C C Sc Sc C Sc Sc C C Sc Sc C Sc Sc C C Sc Sc C Sc Sc C Au Zn Au Zn Au Zn Au Zn Au Zn Au Zn Au Zn Au Zn Au Zn Au Zn Au Zn Au Zn Au Zn Au Zn Au Zn Au Zn Au Zn Au Zn Au Zn Au Zn", "substrate_atoms": 91, "positions_from_the_learned_potential_A": [[6.37, 4.83, 7.27], [4.6, 5.8, 6.72], [6.26, 2.55, 7.19], [5.19, 0.57, 7.6], [3.02, 0.51, 8.22], [0.07, 6.89, 7.87], [2.95, 5.46, 8.39], [0.98, 1.9, 8.22], [3.4, 3.33, 8.83], [0.57, 4.15, 8.86], [5.49, 3.53, 9.6], [5.12, 5.69, 9.74], [5.67, 1.4, 9.9], [3.5, 1.03, 10.28], [0.06, 6.43, 10.1], [1.33, 1.52, 10.51], [2.22, 5.86, 10.59], [1.81, 3.69, 10.98], [6.8, 3.94, 11.64], [3.95, 3.26, 11.65], [6.37, 1.78, 12.05], [4.54, 5.43, 11.97], [6.83, 6.83, 12.36], [3.96, 0.36, 12.36], [1.8, 0.0, 12.89], [1.44, 2.16, 13.43], [2.16, 5.03, 13.43], [0.0, 4.5, 13.79], [3.6, 2.7, 13.79], [5.03, 5.03, 14.15], [5.76, 2.16, 14.15], [5.4, 0.0, 14.69], [3.24, 0.36, 15.23], [0.36, 6.83, 15.23], [2.7, 5.4, 15.59], [0.9, 1.8, 15.59], [3.24, 3.24, 15.95], [0.36, 3.96, 15.95], [5.4, 3.6, 16.49], [5.03, 5.76, 17.03], [5.76, 1.44, 17.03], [3.6, 0.9, 17.39], [0.0, 6.29, 17.39], [1.44, 1.44, 17.75], [2.16, 5.76, 17.75], [1.8, 3.6, 18.29], [6.83, 3.96, 18.83], [3.96, 3.24, 18.83], [6.29, 1.8, 19.19], [4.5, 5.4, 19.19], [6.83, 6.83, 19.55], [3.96, 0.36, 19.55], [1.8, 0.0, 20.09], [1.44, 2.16, 20.63], [2.16, 5.03, 20.63], [0.0, 4.5, 20.99], [3.6, 2.7, 20.99], [5.03, 5.03, 21.35], [5.76, 2.16, 21.35], [5.4, 0.0, 21.89], [3.24, 0.36, 22.42], [0.36, 6.83, 22.42], [2.7, 5.4, 22.79], [0.9, 1.8, 22.79], [3.24, 3.24, 23.15], [0.36, 3.96, 23.15], [5.4, 3.6, 23.69], [5.03, 5.76, 24.22], [5.76, 1.44, 24.22], [3.59, 0.91, 24.57], [7.19, 6.32, 24.6], [1.45, 1.43, 24.91], [2.15, 5.73, 24.92], [1.76, 3.6, 25.57], [6.76, 4.0, 25.99], [3.91, 3.21, 26.09], [6.26, 1.83, 26.42], [4.46, 5.35, 26.34], [6.86, 6.85, 26.74], [4.01, 0.28, 26.67], [1.83, 0.06, 27.33], [1.27, 2.27, 27.68], [2.13, 5.08, 27.82], [7.16, 4.65, 28.13], [3.5, 2.94, 28.34], [4.98, 5.01, 28.5], [5.7, 2.13, 28.6], [5.12, 7.19, 28.84], [3.03, 0.77, 29.27], [0.07, 6.76, 29.62], [0.54, 1.72, 29.71], [2.68, 5.85, 41.28], [1.96, 0.81, 39.95], [2.69, 5.84, 38.32], [1.97, 0.8, 36.85], [2.77, 5.78, 35.38], [1.96, 0.59, 33.93], [2.33, 5.7, 30.88], [1.58, 1.07, 31.5], [4.12, 1.53, 41.28], [3.4, 3.69, 39.95], [4.13, 1.52, 38.32], [3.41, 3.68, 36.85], [4.14, 1.58, 35.23], [3.61, 3.91, 33.62], [3.96, 1.62, 32.28], [3.36, 3.39, 30.39], [7.0, 0.09, 41.28], [6.28, 2.25, 39.95], [7.01, 0.09, 38.32], [6.29, 2.24, 36.85], [6.85, 0.19, 35.32], [6.31, 2.43, 33.83], [6.95, 6.76, 32.49], [6.38, 1.88, 31.35], [1.24, 2.97, 41.28], [0.52, 5.13, 39.95], [1.25, 2.96, 38.32], [0.53, 5.12, 36.85], [1.38, 2.84, 35.29], [0.55, 5.11, 34.22], [1.33, 3.5, 32.44], [0.48, 3.83, 29.98], [5.56, 4.41, 41.28], [4.84, 6.56, 39.95], [5.57, 4.4, 38.32], [4.85, 6.56, 36.85], [5.5, 4.44, 35.37], [4.63, 6.51, 33.68], [5.54, 4.33, 31.63], [4.79, 6.7, 30.95]], "relaxed_positions_A": [[6.37, 4.83, 7.27], [4.6, 5.8, 6.72], [6.26, 2.55, 7.19], [5.19, 0.57, 7.6], [3.02, 0.51, 8.22], [0.07, 6.89, 7.87], [2.95, 5.46, 8.39], [0.98, 1.9, 8.22], [3.4, 3.33, 8.83], [0.57, 4.15, 8.86], [5.49, 3.53, 9.6], [5.12, 5.69, 9.74], [5.67, 1.4, 9.9], [3.5, 1.03, 10.28], [0.06, 6.43, 10.1], [1.33, 1.52, 10.51], [2.22, 5.86, 10.59], [1.81, 3.69, 10.98], [6.8, 3.94, 11.64], [3.95, 3.26, 11.65], [6.37, 1.78, 12.05], [4.54, 5.43, 11.97], [6.83, 6.83, 12.36], [3.96, 0.36, 12.36], [1.8, 0.0, 12.89], [1.44, 2.16, 13.43], [2.16, 5.03, 13.43], [0.0, 4.5, 13.79], [3.6, 2.7, 13.79], [5.03, 5.03, 14.15], [5.76, 2.16, 14.15], [5.4, 0.0, 14.69], [3.24, 0.36, 15.23], [0.36, 6.83, 15.23], [2.7, 5.4, 15.59], [0.9, 1.8, 15.59], [3.24, 3.24, 15.95], [0.36, 3.96, 15.95], [5.4, 3.6, 16.49], [5.03, 5.76, 17.03], [5.76, 1.44, 17.03], [3.6, 0.9, 17.39], [0.0, 6.29, 17.39], [1.44, 1.44, 17.75], [2.16, 5.76, 17.75], [1.8, 3.6, 18.29], [6.83, 3.96, 18.83], [3.96, 3.24, 18.83], [6.29, 1.8, 19.19], [4.5, 5.4, 19.19], [6.83, 6.83, 19.55], [3.96, 0.36, 19.55], [1.8, 0.0, 20.09], [1.44, 2.16, 20.63], [2.16, 5.03, 20.63], [0.0, 4.5, 20.99], [3.6, 2.7, 20.99], [5.03, 5.03, 21.35], [5.76, 2.16, 21.35], [5.4, 0.0, 21.89], [3.24, 0.36, 22.42], [0.36, 6.83, 22.42], [2.7, 5.4, 22.79], [0.9, 1.8, 22.79], [3.24, 3.24, 23.15], [0.36, 3.96, 23.15], [5.4, 3.6, 23.69], [5.03, 5.76, 24.22], [5.76, 1.44, 24.22], [3.6, 0.91, 24.55], [7.19, 6.32, 24.6], [1.45, 1.41, 24.92], [2.15, 5.73, 24.95], [1.75, 3.58, 25.49], [6.76, 3.99, 26.0], [3.9, 3.21, 26.09], [6.23, 1.83, 26.43], [4.47, 5.34, 26.34], [6.87, 6.85, 26.79], [4.03, 0.28, 26.67], [1.85, 0.06, 27.24], [1.26, 2.26, 27.68], [2.13, 5.09, 27.88], [7.19, 4.67, 28.1], [3.47, 2.91, 28.31], [5.0, 5.02, 28.54], [5.67, 2.11, 28.65], [5.07, 7.18, 28.83], [3.0, 0.74, 29.26], [0.01, 6.73, 29.73], [0.5, 1.67, 29.68], [2.62, 5.92, 41.29], [1.9, 0.88, 39.97], [2.63, 5.91, 38.34], [1.91, 0.88, 36.87], [2.7, 5.85, 35.37], [1.91, 0.78, 33.97], [2.31, 5.66, 30.91], [1.62, 1.03, 31.51], [4.06, 1.6, 41.29], [3.34, 3.76, 39.97], [4.07, 1.6, 38.34], [3.35, 3.75, 36.87], [4.09, 1.68, 35.28], [3.62, 4.28, 33.33], [3.97, 1.75, 32.28], [3.34, 3.38, 30.35], [6.93, 0.16, 41.29], [6.22, 2.32, 39.97], [6.95, 0.16, 38.34], [6.23, 2.31, 36.87], [6.86, 0.21, 35.39], [6.22, 2.52, 33.82], [6.93, 6.83, 32.56], [6.44, 1.95, 31.4], [1.18, 3.04, 41.29], [0.46, 5.2, 39.97], [1.19, 3.04, 38.34], [0.47, 5.19, 36.87], [1.27, 2.95, 35.41], [0.5, 5.12, 34.19], [1.34, 3.41, 32.52], [0.48, 3.82, 29.99], [5.5, 4.48, 41.29], [4.78, 6.64, 39.97], [5.51, 4.47, 38.34], [4.79, 6.63, 36.87], [5.4, 4.49, 35.34], [4.66, 6.69, 33.78], [5.58, 4.4, 31.45], [4.72, 6.78, 31.04]], "largest_force_eV_per_A": 0.056}, "notes_on_the_results": {"warnings": ["Alone, the slab of Sc₄C₃ has states deep in its gap, as a face that isn't fully reconstructed does. Its bare levels, the dipole and the work may therefore be far from a real surface's, and so may the line-up where the crystals hardly bond.", "The joined cell has rearranged, moving an atom of Zn in AuZn by 1.6 Å, and another search could end elsewhere.", "Alone, the slab of Sc₄C₃ has rearranged, moving an atom of C by 2.2 Å. Its bare levels are that slab's, and the work is measured against it.", "Alone, the slab of AuZn has rearranged, moving an atom of Au by 1.5 Å. Its bare levels are that slab's, and the work is measured against it.", "In the joined cell, through much of the slab of AuZn, some distances between neighbours have changed by about 0.4 Å beyond any strain, so it may no longer have the structure that is named.", "The method joins the film to the table's slab again only where under 0.5 J/m² of work is left, so this joined cell is the search's own, and may not be the lowest. A lower one would have a higher work, and could have another line-up and dipole.", "The comparison with measurements had each search's own bare slabs and joined cell, so it doesn't test a work that is found this way."], "why_null": "Values of bare_work_function_eV, work_of_separation_J_per_m2 and interface_dipole_eV that aren't known to be sound are left out."}, "run_times": ["structure search with the learned potential PET-MAD and D3 (131 atoms): 490 s on 16 vCPUs (AMD EPYC).", "r²SCAN+rVV10 potentials and edges of a bulk crystal in our DFT code (14 atoms): 11 s on 16 vCPUs (Intel Xeon).", "HSE06 band edges of a bulk crystal in our DFT code (14 atoms): 14 s on 16 vCPUs (AMD EPYC).", "r²SCAN+rVV10 relaxation of a slab in our DFT code, 5 runs (40 to 131 atoms): 37 to 304 s each on 16 vCPUs (AMD EPYC).", "r²SCAN+rVV10 single point of a slab in our DFT code, 2 runs (131 atoms): 252 to 284 s each on 60 vCPUs (AMD EPYC, Intel Xeon).", "r²SCAN+rVV10 single point of a slab in our DFT code, 3 runs (40 to 91 atoms): 74 to 513 s each on 16 vCPUs (AMD EPYC, Intel Xeon).", "r²SCAN+rVV10 single point of the table's slab in our DFT code (91 atoms): 714 s on 16 vCPUs (Intel Xeon).", "HSE06 band edges of Sc₄C₃, at listed points and over the zone, in our DFT code (14 atoms): 19 s on 16 vCPUs (Intel Xeon)."]}